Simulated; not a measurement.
{"formula": "Zr5Al2Te2", "space_group": "Cmce", "property": "Bader charges", "method": {"name": "r²SCAN, with Bader's analysis of the density", "program": "our DFT code", "known_error": "In our tests on over 100 crystals, our DFT code's and VASP's mean charges of an element differed by 0.01 e in the median, and by about 0.3 e at most, in perchlorates, where our DFT code's match a calculation with all the electrons."}, "notes": ["Sites are numbered by element in the order of the structure's list, and are given only where an element's atoms differ by 0.05 e or more.", "A Bader charge is not an oxidation state: in a salt it's usually smaller, and in an alloy it also counts how the atoms share the space.", "Our own script averages the atoms' charges, and gives any maximum of the density on a bond between two like atoms of a non-metal or metalloid to those atoms.", "Electrons between the atoms, as in an electride, count as an atom's unless the density has a maximum there.", "The values leave out spin–orbit coupling."], "structure": {"cell": {"a": 14.483, "b": 7.417, "c": 7.351}, "sites": [["Zr", "4a", 0, 0, 0], ["Zr", "16g", 0.128, 0.1662, 0.3325], ["Al", "8f", 0, 0.1266, 0.6256], ["Te", "8d", 0.2049, 0, 0]], "relaxed_in": "r²SCAN", "starting_structure": "a guess, made by putting other elements into another crystal's structure, and relaxing or resizing it with learned potentials"}, "values": {"mean_charges_e": {"Zr": 1.08, "Al": -1.26, "Te": -1.44}, "charges_of_unlike_sites_e": {"Zr1": 0.9, "Zr2": 1.13}, "mean_basin_volumes_Å3": {"Zr": 17.6, "Al": 22.4, "Te": 32.2}}, "ground_state": {"method": "r²SCAN", "program": "our DFT code", "energy_above_hull_meV_per_atom": 0, "magnetic_order": "none"}, "run_times": {"this_property": ["Our DFT code, r²SCAN single point with Bader charges (18 atoms, 256 k-points): 30 s on 16 vCPUs (AMD EPYC)."]}}